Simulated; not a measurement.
{"formula": "Rh2AuSi4", "space_group": "R-3m", "property": "orbital make-up of the electronic states", "method": {"name": "r²SCAN, with Löwdin's projections of the states", "program": "our DFT code", "known_error": "In our tests on 61 crystals, our DFT code and VASP agreed within 0.05 eV on a centre and 1 point on a share nine times in ten, but another choice of orbitals often changes a share by 10 to 60% of itself, and typically moves a centre by 0.1 eV, or by 0.3 for an early metal's d and 0.7 for a metal's p."}, "notes": ["Our DFT code projects the states on free atoms' orbitals, made orthogonal by Löwdin's method, and our own script averages over energy, so counts and shares are approximate.", "A shell's centre is the mean energy of the middle 80% of its filled states, over all its element's atoms, and its marks are the means around their 10% and 90% points. Its count includes its share of the bonds, so a formally empty shell has one too.", "Energies are from the Fermi level, and states are counted down to −12 eV, or −17 for Si 3p. A shell may have gaps between its marks, so its centre is a mean and needn't be a level. Weight in a distant band can pull a mark far out, and the centre too.", "Densities of states are of both spins, and are converged to about 5%, except beside narrow peaks and in dips. Those at the Fermi level are averaged over about 0.1 eV, so beside a steep edge they take in its tail.", "The rest of the states lies in shells that aren't named, such as most elements' outer s, or in no orbital, as between the atoms. Most metals' empty p shells aren't projected on, so their neighbours' counts and shares take in part of that weight.", "These states are calculated without spin–orbit coupling, which would split Au 5d."], "structure": {"cell": {"a": 3.811, "c": 26.169}, "sites": [["Rh", "6c", 0, 0, 0.1018], ["Au", "3a", 0, 0, 0], ["Si", "6c", 0, 0, 0.1939], ["Si", "6c", 0, 0, 0.3927]], "relaxed_in": "r²SCAN", "starting_structure": "a guess, made by putting other elements into a known structure and scaling its cell"}, "values": {"filled_shells": {"Rh 4d": {"electrons_per_atom": 8.4, "centre_eV": -3.79, "lower_mark_eV": -6.8, "upper_mark_eV": -1.7}, "Au 5d": {"electrons_per_atom": 9.5, "centre_eV": -5.43, "lower_mark_eV": -6.9, "upper_mark_eV": -3.5}, "Si 3p": {"electrons_per_atom": 2.7, "centre_eV": -4.26, "lower_mark_eV": -8.3, "upper_mark_eV": -0.8}}, "states_at_the_fermi_level_per_eV_per_atom": 0.32, "mean_states_per_eV_per_atom_in_ranges_from_the_fermi_level": {"−1.5 to 0 eV": 0.39, "−0.3 to 0 eV": 0.32, "0 to 0.3 eV": 0.33, "0 to 1.5 eV": 0.28}, "shares_at_the_fermi_level_percent": {"Si 3p": 54, "Rh 4d": 26, "Au 5d": 4, "the rest": 15}, "states_at_the_fermi_level_per_eV_per_atom_of_its_element": {"Rh 4d": 0.29, "Au 5d": 0.098, "Si 3p": 0.3}}, "ground_state": {"method": "r²SCAN", "program": "our DFT code", "energy_above_hull_meV_per_atom": 112, "magnetic_order": "none"}, "notes_on_the_results": {"notes": ["Within 1.5 eV of the Fermi level the density of states, per eV and atom and averaged over about 0.1 eV, is highest (0.46) at −1.05 eV. Within 1.5 eV of the Fermi level it is lowest (0.18) at +1.40 eV."]}, "run_times": {"this_property": ["Our DFT code, r²SCAN single point with density of states (7 atoms, 11×11×11 k-mesh, 20×20×20 k-mesh for the density of states): 17 s on 16 vCPUs (AMD EPYC)."]}}